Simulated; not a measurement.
{"property": "migration barrier, by several methods", "host": "GaP", "host_structure": "zinc-blende", "defect": "interstitial Co", "charge": 0, "unpaired_electrons": 1, "definition": "The highest point of the lowest path that was found on which the guest can travel without end in at least one direction, counted from the defect's lowest form (a form is a relaxed local minimum), at a fixed charge and spin. As for diffusion in equilibrium, the path needn't pass through that form, though a guest that starts there has to get out of it first. The guest may take a host atom's site while that atom stays beside it (within 3.3 Å for the lowest form, unless the path has a lower one, and about 4.7 Å on the way, or 0.3 Å more in the larger cell). It leaves out the energy to form the defect, and any trapping at others. That path is r²SCAN's, for travel in all three dimensions. A rough first look in r²SCAN tried the charges +3, +2, +1 and 0. This one was taken as the lowest of those over part of the gap. It needn't be the stable one at a given Fermi level.", "in_every_method": "The structures are r²SCAN's, in fixed supercells on the host's r²SCAN lattice, and the other methods' values are at those. A method shares the doubts of those that it builds on. There is no zero-point, thermal or spin–orbit term, and the two functionals have no added dispersion term. The number of unpaired electrons is held.", "check_against_measurements": "The measured barriers were of guests and vacancies, mostly in silicon, all under 2.1 eV, and none of a halogen. RPA+ and CCSD(T) came no nearer than r²SCAN. The search can miss a lower form or path, which no later method would mend, and a measured barrier can include trapping or be along a harder direction.", "methods": [{"method": "r²SCAN", "program": "dft", "how": "Plane-wave PAW DFT, on the host's r²SCAN lattice, with the supercell fixed and all atoms free. Forms were relaxed from many starts and joined by climbing-image elastic bands, in r²SCAN at 420 eV, in 64 sites with 2×2×2 k-points. The search then went on from its low forms and hops in 216 sites with one mean-value k-point. In all it took 84 relaxations and 48 bands in r²SCAN. r²SCAN's barrier is from single points on the deciding structures, at 520 eV with 2×2×2 k-points. Those runs were made earlier, and aren't among the times below.", "known_error": "It missed 20 measured barriers in covalent semiconductors by 0.11 eV on average (at worst 0.75 too low).", "doubts": ["Some of these results are doubtful; see the notes after them."], "barrier_eV": 0.33, "notes_on_the_results": {"doubts": ["The search reached its limit of time before it had tried every likely hop, so a lower path is likelier than usual."]}}, {"method": "HSE06", "program": "dft", "how": "r²SCAN's value, plus the change from r²SCAN to HSE06 in self-consistent single points, in 64 sites at 520 eV with 2×2×2 k-points.", "known_error": "It missed 20 measured barriers in covalent semiconductors by 0.14 eV on average (at worst 0.76 too low).", "barrier_eV": 0.35}, {"method": "RPA+ on r²SCAN's orbitals", "program": "dft", "how": "r²SCAN's value, plus the change from r²SCAN to exact exchange with random-phase correlation and a local short-range correction, evaluated once on r²SCAN's orbitals. That is for the whole cell of 64 sites at 500 eV, without the cores' correlation, at the one k-point (½, ½, 0).", "known_error": "It missed 19 measured barriers in covalent semiconductors by 0.11 eV on average (at worst 0.78 too low). Another k-point moved its change by up to 0.24 eV in a test with a small gap, and by 0.03 or less in four others.", "barrier_eV": 0.2, "each_run_with_its_scf": ["25.9 minutes on 32 vCPUs, with 25 GiB", "52.8 minutes on 32 vCPUs, with 24 GiB"]}, {"method": "RPA+ on HSE06's orbitals", "program": "dft", "how": "HSE06's value, plus the change from HSE06 to exact exchange with random-phase correlation and a local short-range correction, evaluated once on HSE06's orbitals. That is for the whole cell of 64 sites at 500 eV, without the cores' correlation, at the one k-point (½, ½, 0).", "known_error": "It missed 20 measured barriers in covalent semiconductors by 0.11 eV on average (at worst 0.77 too low). Other k-points moved its change by up to 0.05 eV in five hops in Si and Ge.", "barrier_eV": 0.23, "each_run_with_its_scf": ["94.3 minutes on 32 vCPUs, with 34 GiB", "30.6 minutes on 32 vCPUs, with 34 GiB"]}, {"method": "CCSD(T) embedded in RPA+", "program": "dft", "how": "The value in RPA+ on HSE06's orbitals, plus the change when coupled cluster with singles, doubles and perturbative triples replaces it for a region around the defect, in the same cell and at the same k-point. It keeps about 8 to 11 virtual natural orbitals for each occupied one, with an MP2 correction for more. The rest of the crystal stays in RPA+.", "known_error": "It missed 20 measured barriers in covalent semiconductors by 0.11 eV on average (at worst 0.73 too low). A larger region or more virtual orbitals moved it by up to 0.03 eV in five simple closed-shell hops.", "why_null": "It wasn't run, since a region of whole shells, with all the nearest neighbours of the atoms that change, would have over about 33 occupied orbitals, the limit that was set for these machines' memory.", "barrier_eV": null}], "structures": {"about": "r²SCAN's places in the smaller cell, in Å, of the atoms near the change, at the minimum and then at the saddle, where like atoms are paired by nearness. The saddle needn't lie beside the minimum, so the arrows needn't show a single hop, and an atom's periodic image may be nearer to the guest than the place that is shown.", "unit_cell_ang": [[5.451, 0.0, 0.0], [0.0, 5.451, 0.0], [0.0, 0.0, 5.451]], "supercell_ang": [[0.0, 0.0, 10.902], [10.902, 0.0, 0.0], [0.0, 10.902, 0.0]], "atoms": ["Co 0.00 0.00 0.00 → 0.73 0.34 -0.73", "P 0.77 -2.02 -0.77 → 0.76 -1.96 -0.76", "P -2.02 0.77 -0.76 → -1.93 0.74 -0.78", "P 0.76 0.77 2.02 → 0.78 0.74 1.93", "Ga -0.64 -0.64 -2.22 → -0.72 -0.73 -2.24", "Ga 2.22 -0.64 0.64 → 2.24 -0.73 0.72", "Ga -0.64 2.22 0.64 → -0.56 2.16 0.56", "Ga 2.10 2.11 -2.10 → 2.07 2.15 -2.07", "P 0.75 0.76 -3.50 → 0.73 0.74 -3.45", "P 3.50 0.76 -0.75 → 3.45 0.74 -0.73", "P 0.75 3.51 -0.75 → 0.76 3.59 -0.76"]}, "run_times": ["r²SCAN single point, in the DFT code, 2 runs (65 atoms): 43 to 50 s each on 16 vCPUs (AMD EPYC).", "HSE06 single point, in the DFT code, 2 runs (65 atoms): 333 to 594 s each on 16 vCPUs (AMD EPYC).", "RPA+ single point on r²SCAN's orbitals, in the DFT code, 2 runs (65 atoms): 1,553 to 3,168 s each on 32 vCPUs (AMD EPYC).", "RPA+ single point on HSE06's orbitals, in the DFT code, 2 runs (65 atoms): 1,835 to 5,660 s each on 32 vCPUs (AMD EPYC, Intel Xeon)."]}